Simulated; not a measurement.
{"material": "P6/mmm VB₂(10-11) on Pbca ZnSb(001)", "family": "metals on semiconductors and insulators", "design": {"substrate": "ZnSb", "film": "VB2", "fit": 1}, "method": "One abrupt interface between two stoichiometric slabs in vacuum, at 0 K, with the film strained to the substrate. Indices are on the axes of each space group's standard setting. Each crystal was relaxed beforehand in r²SCAN+rVV10 in VASP. The learned potential PET-MAD ranked its faces and endings, and with D3 chose the arrangement, and but for magnetic metals and some other magnets set the film's thinning and inner displacements and each slab's far face, which DFT holds as they are. r²SCAN+rVV10 in our DFT code (PAW, 480 eV, dipole correction) relaxed up to 6 Å on each side of the interface, and the same atoms of each slab alone, for up to three pairs of endings. The values are those of the pair with the highest work of separation less the cost of its two cuts, which is the potential's less what the bare slabs gain in DFT. Band edges are those of the unstrained bulk crystals in HSE06, plus any spin–orbit shift, lined up by the atoms' potentials in each slab's middle, and followed to the interface along any field there. The spin–orbit shifts of ZnSb are from r²SCAN in VASP.", "check_against_measurements": {"summary": "The barriers were compared with published measurements on 249 pairs, whatever face was measured and with a pair's two barriers related by its measured gap, and were 0.45 eV off for electrons and 0.53 for holes (root mean square), with the largest misses on wide gaps. Their differences between two substrates under one metal beat predicting none, though for electrons only narrowly without the gaps of over 5 eV, but those between two metals on one substrate didn't: they were 0.44 eV off against 0.38, though 70% of those measured at 0.2 eV or more had the right sign. The works were compared with those of 62 pairs, mostly from liquid drops on ceramics or glass and then raised by 28% (the median by which the solid metals' calculated surface energies exceed their liquids' measured surface tensions), and were 0.76 J/m² too high on average, most of all on nitrides, SiC and diamond, and their differences were worse than predicting none (1.04 against 0.54 J/m²). The dipole is unchecked. Where two metals' barriers were calculated to differ by 0.65 eV or more, the measured difference was typically a third of that, so a ranking of metals is the calculation's, and may not hold in real contacts. The 25 electron barriers that were calculated at 0.6 eV or less, with 1.5 eV or more for holes, were 0.5 eV too low on average. About a fifth of the library was added after this comparison: most of its magnets, ordered alloys and semimetals, every crystal of over 24 atoms, and those with Pr, Nd or a noble gas. Eleven electron barriers with those metals, seven of them Cr's, were then 0.77 eV off, or 0.43 without Cr on BN, which was 2.2 eV too low. Three more were stopped unfinished.", "properties": {"electron barrier": {"bar": "missed, with an error in a change of substrate of 0.63 eV, against a bar of 0.40 and 1.31 for predicting no change", "least_change_taken_as_resolved": "0.65 eV"}, "hole barrier": {"bar": "missed, with an error in a change of substrate of 0.80 eV, against a bar of 0.40 and 1.71 for predicting no change", "least_change_taken_as_resolved": "0.8 eV"}}, "failed": {"a barrier's change between two metals on one substrate": "an error of 0.44 eV, against a bar of 0.40 and 0.38 for predicting no change", "work of separation": "an error in a change of 1.04 J/m², against a bar of 0.45 and 0.54 for predicting no change"}}, "known_limit": "Against measurements of liquid metals on crystals with a gap, this method's works of separation did worse than predicting no change. They are those of ideal, clean faces, and can be many times the measured ones, above all on diamond, SiC and nitrides.", "warnings": ["Nothing tests how far the two crystals would react in time, or whether this interface could be grown. Other faces, endings or oxygen contents can give very different values."], "caution": "Some of these results are doubtful; see the notes after them.", "substrate": {"formula": "ZnSb", "space_group": "Pbca", "lattice_lengths_A": [6.194, 7.691, 8.097], "face": "(001)", "cells_in_the_ending": 1, "outer_planes_before_relaxing": "Zn₂Sb₂, Zn₂Sb₂ at 2.0 Å", "on_the_relaxed_bare_face": "each element's outermost atom lies at a depth of 0.0 Å for Sb and 0.9 Å for Zn", "hse06_gap_eV": 0.57, "r2scan_rvv10_gap_without_spin_orbit_coupling_eV": 0.43, "spin_orbit_coupling_included": true, "bare_ionisation_energy_eV": 4.56, "bare_electron_affinity_eV": 3.99}, "film": {"formula": "VB2", "space_group": "P6/mmm", "lattice_lengths_A": [2.986, 2.986, 3.008], "face": "(10-11)", "cells_in_the_ending": 1, "outer_planes_before_relaxing": "B, V at 0.3 Å, B at 0.7 Å, B at 2.0 Å", "on_the_relaxed_bare_face": "each element's outermost atom lies at a depth of 0.0 Å for B and 0.4 Å for V", "note": "The lattice lengths are the unstrained crystal's, and the bare levels the strained film's.", "bare_work_function_eV": 4.72}, "fit": "4 cells of VB₂(10-11) on 1 of ZnSb(001), with [1-210] along [100], in 47.6 Å² and 120 atoms; the film is strained by +3.7% and −3.0% in the plane and +0.1% along its normal", "values": {"electron_barrier_eV": 0.25, "hole_barrier_eV": 0.32, "work_of_separation_J_per_m2": 1.33, "shortest_distance_across_A": 2.08, "interface_dipole_eV": 0.48}, "standard_errors": {}, "definitions": {"electron_barrier_eV": "The substrate's conduction edge less the Fermi level.", "hole_barrier_eV": "The Fermi level less the substrate's valence edge.", "work_of_separation_J_per_m2": "The energy to part the interface into two relaxed slabs, with the film still strained.", "shortest_distance_across_A": "The shortest distance between an atom of the substrate and one of the film.", "interface_dipole_eV": "How far joining raises the film's levels against the substrate's, from where a common vacuum level puts them."}, "search": ["the learned potential PET-MAD, with D3's dispersion, relaxed 32 placings, and has a work of separation of 1.67 J/m² for this one", "ZnSb ends, before relaxing and in one cell of its face, in Zn₂Sb₂, Zn₂Sb₂ at 2.0 Å", "VB₂ ends, before relaxing and in one cell of its face, in B, V at 0.3 Å, B at 0.7 Å, B at 2.0 Å"], "other_endings": [], "bonding": "shortest distance across 2.08 Å (B–Zn, the film's atom first); contacts within 1.17 times their covalent radii and 0.7 Å of both atoms' shortest: B–Zn 4.2 per nm² at 2.08 Å, B–Sb 4.2 per nm² at 2.42 Å, V–Sb 8.4 per nm² at 2.93–3.12 Å", "structure": {"cell_A": [[6.194, 0.0, 0.0], [0.0, 7.692, 0.0], [0.0, 0.0, 48.0]], "symbols": "Zn Zn Sb Sb Sb Sb Zn Zn Zn Zn Sb Sb Sb Sb Zn Zn Zn Zn Sb Sb Sb Sb Zn Zn Zn Zn Sb Sb Sb Sb Zn Zn Zn Zn Sb Sb Sb Sb Zn Zn Zn Zn Sb Sb Sb Sb Zn Zn B V B B V B B V B B V B B V B B V B B V B B V B B V B B V B B V B B V B B V B B V B B V B B V B B V B B V B B V B B V B B V B B V B B V B B V B", "substrate_atoms": 48, "positions_from_the_learned_potential_A": [[3.3, 6.66, 7.66], [5.97, 2.82, 7.68], [3.96, 4.36, 6.72], [5.32, 0.52, 6.72], [2.21, 3.23, 8.63], [0.87, 7.08, 8.63], [3.73, 1.14, 8.89], [5.53, 5.0, 8.9], [0.31, 0.86, 10.74], [2.79, 4.7, 10.74], [5.27, 3.23, 10.9], [4.02, 7.07, 10.89], [0.88, 4.49, 12.66], [2.22, 0.64, 12.66], [5.95, 6.88, 12.8], [3.34, 3.04, 12.8], [2.86, 6.88, 14.8], [0.24, 3.04, 14.8], [3.98, 4.49, 14.94], [5.31, 0.64, 14.94], [2.22, 3.21, 16.71], [0.88, 7.05, 16.71], [3.34, 0.81, 16.85], [5.95, 4.65, 16.85], [0.24, 0.81, 18.85], [2.86, 4.65, 18.85], [5.31, 3.21, 18.98], [3.98, 7.05, 18.98], [0.88, 4.49, 20.76], [2.22, 0.64, 20.76], [5.95, 6.88, 20.89], [3.34, 3.04, 20.89], [2.86, 6.88, 22.9], [0.24, 3.04, 22.9], [3.98, 4.49, 23.03], [5.31, 0.64, 23.03], [2.2, 3.23, 24.8], [0.9, 7.07, 24.8], [3.32, 0.85, 24.91], [5.97, 4.69, 24.91], [0.1, 0.78, 26.89], [3.0, 4.62, 26.89], [5.4, 3.24, 27.07], [3.9, 7.08, 27.06], [0.97, 4.65, 28.79], [2.13, 0.8, 28.79], [5.76, 6.9, 28.94], [3.53, 3.04, 28.94], [0.79, 2.56, 41.28], [0.78, 4.81, 40.87], [5.43, 3.17, 40.89], [5.43, 4.2, 39.37], [0.79, 2.55, 38.99], [0.79, 4.74, 38.71], [5.43, 1.98, 37.39], [5.43, 4.17, 37.07], [0.79, 2.52, 36.75], [0.79, 3.61, 35.43], [5.43, 1.96, 35.13], [5.43, 4.15, 34.8], [0.78, 1.39, 33.5], [0.78, 3.59, 33.19], [5.43, 1.94, 32.83], [5.43, 2.98, 31.39], [0.77, 1.33, 31.35], [0.78, 3.5, 30.83], [2.33, 6.41, 41.28], [2.33, 0.97, 40.87], [0.79, 7.02, 40.89], [0.79, 0.35, 39.37], [2.34, 6.39, 38.99], [2.33, 0.9, 38.71], [0.78, 5.83, 37.39], [0.78, 0.32, 37.07], [2.33, 6.36, 36.75], [2.33, 7.46, 35.43], [0.78, 5.8, 35.13], [0.78, 0.3, 34.81], [2.34, 5.24, 33.5], [2.33, 7.43, 33.19], [0.79, 5.77, 32.84], [0.79, 6.83, 31.45], [2.35, 5.18, 31.35], [2.33, 7.35, 30.83], [3.88, 2.56, 41.28], [3.88, 4.81, 40.87], [2.33, 3.17, 40.89], [2.33, 4.2, 39.37], [3.88, 2.55, 38.99], [3.88, 4.74, 38.71], [2.33, 1.98, 37.39], [2.33, 4.17, 37.07], [3.88, 2.52, 36.75], [3.88, 3.61, 35.43], [2.33, 1.96, 35.13], [2.33, 4.14, 34.81], [3.88, 1.39, 33.48], [3.88, 3.59, 33.19], [2.33, 1.93, 32.84], [2.32, 2.99, 31.45], [3.87, 1.35, 31.32], [3.89, 3.58, 30.93], [5.43, 6.41, 41.28], [5.43, 0.97, 40.87], [3.88, 7.02, 40.89], [3.88, 0.35, 39.37], [5.43, 6.39, 38.99], [5.43, 0.9, 38.71], [3.88, 5.83, 37.39], [3.88, 0.32, 37.07], [5.43, 6.36, 36.75], [5.43, 7.46, 35.43], [3.88, 5.8, 35.13], [3.88, 0.3, 34.8], [5.43, 5.23, 33.48], [5.43, 7.43, 33.19], [3.88, 5.78, 32.83], [3.87, 6.82, 31.39], [5.44, 5.2, 31.32], [5.42, 7.42, 30.93]], "relaxed_positions_A": [[3.3, 6.66, 7.66], [5.97, 2.82, 7.68], [3.96, 4.36, 6.72], [5.32, 0.52, 6.72], [2.21, 3.23, 8.63], [0.87, 7.08, 8.63], [3.73, 1.14, 8.89], [5.53, 5.0, 8.9], [0.31, 0.86, 10.74], [2.79, 4.7, 10.74], [5.27, 3.23, 10.9], [4.02, 7.07, 10.89], [0.88, 4.49, 12.66], [2.22, 0.64, 12.66], [5.95, 6.88, 12.8], [3.34, 3.04, 12.8], [2.86, 6.88, 14.8], [0.24, 3.04, 14.8], [3.98, 4.49, 14.94], [5.31, 0.64, 14.94], [2.22, 3.21, 16.71], [0.88, 7.05, 16.71], [3.34, 0.81, 16.85], [5.95, 4.65, 16.85], [0.24, 0.81, 18.85], [2.86, 4.65, 18.85], [5.31, 3.21, 18.98], [3.98, 7.05, 18.98], [0.88, 4.49, 20.76], [2.22, 0.64, 20.76], [5.95, 6.88, 20.89], [3.34, 3.04, 20.89], [2.86, 6.88, 22.9], [0.24, 3.04, 22.9], [3.98, 4.49, 23.03], [5.31, 0.64, 23.03], [2.21, 3.21, 24.8], [0.89, 7.06, 24.8], [3.34, 0.83, 24.93], [5.95, 4.68, 24.93], [0.15, 0.83, 26.86], [2.95, 4.67, 26.87], [5.39, 3.26, 27.09], [3.91, 7.11, 27.09], [0.97, 4.74, 28.78], [2.13, 0.9, 28.78], [5.8, 7.02, 28.94], [3.5, 3.17, 28.94], [0.78, 2.5, 41.3], [0.78, 4.75, 40.89], [5.43, 3.11, 40.91], [5.43, 4.14, 39.39], [0.78, 2.49, 39.02], [0.78, 4.68, 38.74], [5.43, 1.92, 37.41], [5.43, 4.11, 37.1], [0.78, 2.46, 36.78], [0.78, 3.55, 35.46], [5.42, 1.91, 35.15], [5.43, 4.1, 34.82], [0.78, 1.35, 33.5], [0.78, 3.56, 33.21], [5.43, 1.91, 32.83], [5.44, 2.96, 31.37], [0.78, 1.32, 31.34], [0.79, 3.5, 30.85], [2.33, 6.35, 41.3], [2.33, 0.91, 40.89], [0.78, 6.96, 40.91], [0.78, 0.29, 39.39], [2.33, 6.33, 39.02], [2.33, 0.84, 38.74], [0.78, 5.77, 37.41], [0.78, 0.26, 37.1], [2.33, 6.3, 36.78], [2.33, 7.4, 35.46], [0.78, 5.76, 35.15], [0.78, 0.25, 34.82], [2.33, 5.2, 33.5], [2.33, 7.4, 33.21], [0.79, 5.74, 32.85], [0.79, 6.82, 31.46], [2.33, 5.17, 31.34], [2.33, 7.35, 30.85], [3.88, 2.5, 41.3], [3.88, 4.75, 40.89], [2.33, 3.11, 40.91], [2.33, 4.14, 39.39], [3.88, 2.49, 39.02], [3.88, 4.68, 38.74], [2.33, 1.92, 37.41], [2.33, 4.11, 37.1], [3.88, 2.46, 36.78], [3.88, 3.55, 35.46], [2.33, 1.91, 35.15], [2.33, 4.1, 34.82], [3.88, 1.35, 33.49], [3.88, 3.56, 33.2], [2.32, 1.9, 32.85], [2.32, 2.97, 31.46], [3.86, 1.34, 31.34], [3.89, 3.56, 30.95], [5.43, 6.35, 41.3], [5.43, 0.91, 40.89], [3.88, 6.96, 40.91], [3.88, 0.29, 39.39], [5.43, 6.33, 39.02], [5.43, 0.84, 38.74], [3.88, 5.77, 37.41], [3.88, 0.26, 37.1], [5.43, 6.3, 36.78], [5.43, 7.4, 35.46], [3.88, 5.76, 35.15], [3.88, 0.25, 34.82], [5.43, 5.2, 33.49], [5.43, 7.41, 33.2], [3.88, 5.76, 32.83], [3.86, 6.8, 31.37], [5.45, 5.18, 31.34], [5.42, 7.4, 30.95]], "largest_force_eV_per_A": 0.036}, "notes_on_the_results": {"warnings": ["The comparison with measurements had no search of the whole zone, and took every spin–orbit shift from r²SCAN, so it doesn't test how the edges of ZnSb are found here."]}, "run_times": ["structure search with the learned potential PET-MAD and D3 (120 atoms): 140 s on 16 vCPUs (Intel Xeon).", "r²SCAN+rVV10 potentials and edges of a bulk crystal in our DFT code (16 atoms): 7 s on 16 vCPUs (AMD EPYC).", "HSE06 band edges of a bulk crystal in our DFT code (16 atoms): 23 s on 16 vCPUs (AMD EPYC).", "r²SCAN+rVV10 relaxation of a slab in our DFT code, 3 runs (48 to 120 atoms): 42 to 304 s each on 16 vCPUs (AMD EPYC, Intel Xeon).", "r²SCAN+rVV10 single point of a slab in our DFT code, 3 runs (48 to 120 atoms): 22 to 495 s each on 16 vCPUs (AMD EPYC, Intel Xeon).", "HSE06 band edges of ZnSb, at listed points and over the zone, in our DFT code (16 atoms): 21 s on 16 vCPUs (AMD EPYC)."]}